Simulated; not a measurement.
{"property": "binding of a point defect to a dislocation", "host": "Cu", "host_structure": "fcc", "dislocation": "1/2⟨110⟩ 60° dislocation", "burgers_vector": "1/2⟨110⟩, 2.52 Å long", "line": "⟨110⟩", "glide_plane": "{111}", "defect": "W in place of Cu", "series": ["Substitutes for Cu, and its vacancy, at the 1/2⟨110⟩ 60° dislocation in Cu, by defect", "W in place of Cu at the dislocations of Cu, by dislocation", "Substitutional W at the 1/2⟨110⟩ 60° dislocation in fcc elements, by host"], "definition": "The defect's energy in the perfect crystal less that at its best place found at the core, each over the same cell without it, so that a positive value means attraction. The defect is defined by the atoms added and removed, and may take any shape.", "cell": "A periodic cell of 630 atoms, 7.6 Å long along the line, has two straight dislocations of opposite sign. Each lies 22 Å from the nearest other, and the cell was strained to cancel its mean normal stresses across the line, which leaves shear stresses of up to 0.9 GPa. Like dislocations repeat every 38 Å on a glide plane, which makes a split or spread core narrower than a lone one. One dislocation takes the defect.", "method": "Plane-wave PAW DFT in our DFT code, at 0 K, with no vibrations or spin–orbit coupling. Every run has a cutoff of 330 eV (the middle of its fade, and below the program's default for many elements), with our DFT code's larger frozen core for Cu, and Gaussian smearing of 0.25 eV. PBEsol relaxed the structures, at its own lattice. The values in r²SCAN and RPBE are single points on those, scaled to each one's own volume. Each supercell's energy follows our DFT code's search for lower electronic states, magnetic ones included. The reference is a perfect supercell of 243 atoms with the same length along the line. Forces are under 0.02 eV/Å, with the atoms over 10 Å across the line from the defect held, on a 1×1×2 k-mesh that is shifted by a quarter step. Half-shifted meshes of 2×3×8 and 3×3×8 in the two cells, run from the same moments with no new search, change PBEsol's binding by -0.02 eV, which is added to each method's value. They also decide between places within 0.08 eV.", "search": "At the core the learned potential PET-MAD made 42 relaxations, from unlike sites and from random leaps. DFT relaxed 4 structures: the lowest of those and some sites picked for their strain or bonding. The perfect crystal was searched likewise, with 1 in DFT.", "known_errors": "This kind of calculation narrowly missed its check against measurements. r²SCAN gave 9 of 13 bindings within a factor of 1.5 (median error 18%), while H in Al, N in Fe, O in Ta and Ag in Al were 36 to 70% too weak. Differences between like cases had 13 of 16 signs right, but a median error of 53%, where 50% was allowed. That covers only the hosts Al, Fe, Ni, Cu, Ag, Ta and W. In a test with embedded-atom potentials, this cell bound a vacancy 15% more strongly in Al and 26% more strongly in Cu than a cell over twice as wide. In 5 DFT repeats, a line at least half as long again changed the binding by 0.015 eV (3%) on average. In 11 random cases, a search twice as wide and from another seed changed none by over 0.03 eV (3%). On nine bindings in Al, Cu, Mo and W, eight of them in smaller cells, r²SCAN in VASP differed by 0.012 eV (2%) on average, and by at most 0.035 eV (9%). On 27 in Al, Nb and Ta it differed by 0.029 eV (4%) on average, and most for Fe, whose moments differed too: by 0.12 eV (14%) in Ta, and by 0.23 eV in Nb, where our DFT code found no binding. In 58 tests of r²SCAN, PBEsol and RPBE on small cells, these settings gave forces within 0.5% of those at 600 eV with the default cores.", "binding_energy_eV": {"PBEsol": 0.16, "r²SCAN": 0.14, "RPBE": 0.07}, "agreement": "All find attraction. They span 0.09 eV, or 73% of their mean size.", "by_place": {"about": "PBEsol's binding at each unlike place that it relaxed, on the relaxations' mesh, plus the finer meshes' change of the best place's binding. So the other rows can be 0.1 eV off.", "columns": ["x from the core's middle (Å)", "y", "the clean site's volume (% over the crystal's)", "nearest atoms", "binding (eV)"], "rows": [[-3.3, 1.2, 5.9, "13 Cu at 2.51–2.90 Å", 0.16], [-5.5, 1.3, 5.1, "13 Cu at 2.51–3.04 Å", 0.15], [15.7, -0.4, -0.2, "12 Cu at 2.54–2.57 Å", 0.01, "between the dislocations"], [-3.3, -0.8, -2.9, "12 Cu at 2.47–3.05 Å", -0.27]]}, "structures_in_PBEsol": {"about": "Of the main states. Atoms are given in Å from the guest, with z along the line, and at the core y normal to {111}. The crystal's nearest neighbours are 2.52 Å apart. A Löwdin charge depends on its basis, and suits only a comparison of the two places.", "clean_core": {"atoms_unlike_the_crystal's_by_common_neighbour_analysis_in_2.52_ang_of_line": {"hcp": 6, "other": 5}}, "at_the_core": {"ang_from_the_core's_middle": 3.5, "side": "away from the extra half-plane (stretched)", "clean_site's_Voronoi_volume_percent_over_the_crystal's": 5.9, "nearest_atoms": "13 Cu at 2.51–2.90 Å", "ang_off_its_site": 0.04, "host_atoms_that_moved_over_0.3_bonds": 0, "Lowdin_charge_e": -0.57, "moment_added_to_the_cell_muB": 0.0, "atoms": ["W 0.00 0.00 0.00", "Cu -0.07 -2.17 1.25", "Cu -0.01 0.00 -2.54", "Cu -0.01 0.01 2.54", "Cu -0.07 -2.16 -1.33", "Cu -0.79 2.11 -1.19", "Cu 1.53 2.08 0.11", "Cu -0.78 2.09 1.35", "Cu -2.34 0.12 -1.27", "Cu -2.35 0.11 1.27", "Cu 2.37 0.04 -1.25", "Cu 2.36 0.04 1.27", "Cu 1.96 -2.06 -0.05", "Cu -2.10 -1.99 -0.04", "Cu 1.49 2.04 -2.42", "Cu 1.50 2.04 2.63", "Cu -3.06 2.17 0.07"]}, "in_the_perfect_crystal": {"nearest_atoms": "12 Cu at 2.54–2.56 Å", "ang_off_its_site": 0.0, "host_atoms_that_moved_over_0.3_bonds": 0, "Lowdin_charge_e": -0.63, "moment_added_to_the_cell_muB": 0.0, "atoms": ["W 0.00 0.00 0.00", "Cu 0.00 0.00 -2.54", "Cu 0.00 0.00 2.54", "Cu -2.22 0.00 -1.28", "Cu 2.22 0.00 1.28", "Cu -2.22 0.00 1.28", "Cu 2.22 0.00 -1.28", "Cu 0.74 -2.09 -1.28", "Cu -0.74 2.09 1.28", "Cu -1.48 -2.09 0.00", "Cu 1.48 2.10 0.00", "Cu -0.74 2.10 -1.28", "Cu 0.74 -2.10 1.28", "Cu 1.46 2.06 2.52", "Cu -1.46 -2.06 -2.52", "Cu 1.46 2.06 -2.53", "Cu -1.46 -2.06 2.53", "Cu -2.91 2.06 0.00", "Cu 2.92 -2.06 0.00"]}}, "run_times": ["PBEsol relaxation of the host alone in the dipole's cell, with a search for lower electronic states, in our DFT code (630 atoms): 127 s on one H100.", "a search of a defect's sites and shapes, with the learned potential PET-MAD, 2 runs (243 to 630 atoms): 133 to 194 s each on 16 vCPUs (AMD EPYC).", "PBEsol relaxation of the defect in the dipole's cell, with a search for lower electronic states, in our DFT code, 4 runs (630 atoms): 138 to 140 s each on one H100.", "PBEsol single point of the host alone in the dipole's cell, on a finer mesh, in our DFT code (630 atoms): 132 s on one H100.", "PBEsol single point of the defect in the dipole's cell, on a finer mesh, in our DFT code, 2 runs (630 atoms): 184 to 217 s each on one H100.", "r²SCAN single point of the defect in the dipole's cell, with a search for lower electronic states, in our DFT code (630 atoms): 239 s on one H100.", "r²SCAN single point of the host alone in the dipole's cell, with a search for lower electronic states, in our DFT code (630 atoms): 168 s on one H200.", "RPBE single point of the defect in the dipole's cell, with a search for lower electronic states, in our DFT code (630 atoms): 151 s on one H100.", "RPBE single point of the host alone in the dipole's cell, with a search for lower electronic states, in our DFT code (630 atoms): 108 s on one H200.", "PBEsol relaxation of the host alone in the perfect supercell, with a search for lower electronic states, in our DFT code (243 atoms): 452 s on 16 vCPUs (AMD EPYC).", "PBEsol relaxation of the defect in the perfect supercell, with a search for lower electronic states, in our DFT code (243 atoms): 806 s on 16 vCPUs (AMD EPYC).", "PBEsol single point of the host alone in the perfect supercell, on a finer mesh, in our DFT code (243 atoms): 25 s on one H100.", "PBEsol single point of the defect in the perfect supercell, on a finer mesh, in our DFT code (243 atoms): 28 s on one H100.", "r²SCAN single point of the defect in the perfect supercell, with a search for lower electronic states, in our DFT code (243 atoms): 1,469 s on 16 vCPUs (AMD EPYC).", "r²SCAN single point of the host alone in the perfect supercell, with a search for lower electronic states, in our DFT code (243 atoms): 711 s on 16 vCPUs (AMD EPYC).", "RPBE single point of the defect in the perfect supercell, with a search for lower electronic states, in our DFT code (243 atoms): 929 s on 16 vCPUs (Intel Xeon).", "RPBE single point of the host alone in the perfect supercell, with a search for lower electronic states, in our DFT code (243 atoms): 420 s on 16 vCPUs (AMD EPYC)."]}